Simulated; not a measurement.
{"material": "Im-3m Na(100) on R-3m CuGaO₂(01-12)", "family": "metals on semiconductors and insulators", "design": {"substrate": "CuGaO2", "film": "Na", "fit": 1}, "method": "One abrupt interface between two stoichiometric slabs in vacuum, at 0 K, with the film strained to the substrate. Indices are on the axes of each space group's standard setting. Each crystal was relaxed beforehand in r²SCAN+rVV10 in VASP. The learned potential PET-MAD ranked its faces and endings, and with D3 chose the arrangement, and but for magnetic metals and some other magnets set the film's thinning and inner displacements and each slab's far face, which DFT holds as they are. r²SCAN+rVV10 in our DFT code (PAW, 480 eV, dipole correction) relaxed up to 6 Å on each side of the interface, and the same atoms of each slab alone, for up to three pairs of endings. The values are those of the pair with the highest work of separation less the cost of its two cuts, which is the potential's less what the bare slabs gain in DFT. Band edges are those of the unstrained bulk crystals in HSE06, plus any spin–orbit shift from r²SCAN in VASP, lined up by the atoms' potentials in each slab's middle, and followed to the interface along any field there.", "check_against_measurements": {"summary": "The barriers were compared with published measurements on 249 pairs, whatever face was measured and with a pair's two barriers related by its measured gap, and were 0.45 eV off for electrons and 0.53 for holes (root mean square), with the largest misses on wide gaps. Their differences between two substrates under one metal beat predicting none, though for electrons only narrowly without the gaps of over 5 eV, but those between two metals on one substrate didn't: they were 0.44 eV off against 0.38, though 70% of those measured at 0.2 eV or more had the right sign. The works were compared with those of 62 pairs, mostly from liquid drops on ceramics or glass and then raised by 28% (the median by which the solid metals' calculated surface energies exceed their liquids' measured surface tensions), and were 0.76 J/m² too high on average, most of all on nitrides, SiC and diamond, and their differences were worse than predicting none (1.04 against 0.54 J/m²). The dipole is unchecked. Where two metals' barriers were calculated to differ by 0.65 eV or more, the measured difference was typically a third of that, so a ranking of metals is the calculation's, and may not hold in real contacts. The 25 electron barriers that were calculated at 0.6 eV or less, with 1.5 eV or more for holes, were 0.5 eV too low on average. About a fifth of the library was added after this comparison: most of its magnets, ordered alloys and semimetals, every crystal of over 24 atoms, and those with Pr, Nd or a noble gas. Eleven electron barriers with those metals, seven of them Cr's, were then 0.77 eV off, or 0.43 without Cr on BN, which was 2.2 eV too low. Three more were stopped unfinished.", "properties": {"electron barrier": {"bar": "missed, with an error in a change of substrate of 0.63 eV, against a bar of 0.40 and 1.31 for predicting no change", "least_change_taken_as_resolved": "0.65 eV"}, "hole barrier": {"bar": "missed, with an error in a change of substrate of 0.80 eV, against a bar of 0.40 and 1.71 for predicting no change", "least_change_taken_as_resolved": "0.8 eV"}}, "failed": {"a barrier's change between two metals on one substrate": "an error of 0.44 eV, against a bar of 0.40 and 0.38 for predicting no change", "work of separation": "an error in a change of 1.04 J/m², against a bar of 0.45 and 0.54 for predicting no change"}}, "known_limit": "Against measurements of liquid metals on crystals with a gap, this method's works of separation did worse than predicting no change. They are those of ideal, clean faces, and can be many times the measured ones, above all on diamond, SiC and nitrides. Our DFT code often warns that a k-mesh, which is shifted off Γ, lacks the crystal's symmetry. For 107 bulk crystals with that warning, the HSE06 gaps were within 0.1 eV of VASP's. Its effect on the slabs is untested.", "warnings": ["Nothing tests how far the two crystals would react in time, or whether this interface could be grown. Other faces, endings or oxygen contents can give very different values."], "caution": "Some of these results are doubtful; see the notes after them.", "substrate": {"formula": "CuGaO2", "space_group": "R-3m", "lattice_lengths_A": [2.96, 2.96, 17.18], "face": "(01-12)", "cells_in_the_ending": 1, "outer_planes_before_relaxing": "O, CuGa at 0.5 Å, O at 1.1 Å, O at 2.5 Å", "on_the_relaxed_bare_face": "each element's outermost atom lies at a depth of 0.0 Å for O, 0.6 Å for Cu and 0.6 Å for Ga", "hse06_gap_eV": 2.44, "r2scan_rvv10_gap_without_spin_orbit_coupling_eV": 1.27, "spin_orbit_coupling_included": true, "bare_ionisation_energy_eV": 5.92, "bare_electron_affinity_eV": 3.48}, "film": {"formula": "Na", "space_group": "Im-3m", "lattice_lengths_A": [4.183, 4.183, 4.183], "face": "(100)", "cells_in_the_ending": 1, "outer_planes_before_relaxing": "Na, Na at 2.1 Å", "note": "The lattice lengths are the unstrained crystal's, and the bare levels the strained film's.", "bare_work_function_eV": 2.68}, "fit": "2 cells of Na(100) on 2 of CuGaO₂(01-12), with [011] along [2-1-10], in 35.4 Å² and 84 atoms; the film is strained by +1.0% and +0.1% in the plane and −0.2% along its normal", "values": {"electron_barrier_eV": 0.22, "hole_barrier_eV": 2.22, "work_of_separation_J_per_m2": 0.64, "shortest_distance_across_A": 2.36, "interface_dipole_eV": -1.02}, "standard_errors": {"electron_barrier_eV": 0.2, "hole_barrier_eV": 0.2, "interface_dipole_eV": 0.2}, "definitions": {"electron_barrier_eV": "The substrate's conduction edge less the Fermi level.", "hole_barrier_eV": "The Fermi level less the substrate's valence edge.", "work_of_separation_J_per_m2": "The energy to part the interface into two relaxed slabs, with the film still strained.", "shortest_distance_across_A": "The shortest distance between an atom of the substrate and one of the film.", "interface_dipole_eV": "How far joining raises the film's levels against the substrate's, from where a common vacuum level puts them.", "standard_errors": "Rough allowances for tied endings, a field in a slab, charge in r²SCAN's bands or a semimetal's gap on the k-mesh. They aren't statistical, and leave out the method's own error."}, "search": ["the learned potential PET-MAD, with D3's dispersion, relaxed 32 placings, and has a work of separation of 0.77 J/m² for this one", "CuGaO₂ ends, before relaxing and in one cell of its face, in O, CuGa at 0.5 Å, O at 1.1 Å, O at 2.5 Å"], "other_endings": [], "bonding": "shortest distance across 2.36 Å (Na–O, the film's atom first); contacts within 1.17 times their covalent radii and 0.7 Å of both atoms' shortest: Na–O 5.7 per nm² at 2.36 Å, Na–Ga 5.7 per nm² at 2.92–3.20 Å, Na–Cu 5.7 per nm² at 3.10 Å", "structure": {"cell_A": [[5.92, 0.0, 0.0], [0.0, 5.976, 0.0], [0.0, 0.0, 46.08]], "symbols": "O Cu Ga O O Cu Ga O O Cu Ga O O Cu Ga O O Cu Ga O O Cu Ga O O Cu Ga O O Cu Ga O O Cu Ga O O Cu Ga O O Cu Ga O O Cu Ga O O Cu Ga O O Cu Ga O O Cu Ga O O Cu Ga O O Cu Ga O O Cu Ga O Na Na Na Na Na Na Na Na Na Na Na Na", "substrate_atoms": 72, "positions_from_the_learned_potential_A": [[5.92, 1.85, 6.63], [0.0, 0.08, 7.2], [1.48, 2.86, 7.21], [2.96, 4.23, 7.58], [1.48, 2.61, 9.13], [1.48, 0.84, 9.63], [5.92, 3.85, 9.57], [1.48, 5.04, 10.1], [0.0, 3.35, 11.5], [0.0, 1.58, 12.03], [1.48, 4.57, 12.03], [2.96, 5.78, 12.56], [1.48, 4.09, 13.96], [1.48, 2.31, 14.49], [0.0, 5.3, 14.49], [1.48, 0.54, 15.02], [0.0, 4.82, 16.42], [0.0, 3.04, 16.95], [1.48, 0.06, 16.95], [2.96, 1.27, 17.48], [1.48, 5.55, 18.87], [1.48, 3.78, 19.4], [0.0, 0.79, 19.4], [1.48, 2.0, 19.93], [0.0, 0.31, 21.33], [0.0, 4.51, 21.86], [1.48, 1.52, 21.86], [2.96, 2.73, 22.41], [1.48, 1.04, 23.82], [1.48, 5.23, 24.3], [5.92, 2.23, 24.31], [1.48, 3.45, 24.81], [5.9, 1.81, 26.34], [0.03, 5.93, 26.66], [1.48, 3.07, 26.69], [2.92, 4.18, 27.39], [2.96, 1.85, 6.63], [2.96, 0.08, 7.2], [4.44, 2.86, 7.21], [0.0, 4.23, 7.58], [4.44, 2.61, 9.13], [4.44, 0.84, 9.63], [2.96, 3.85, 9.57], [4.44, 5.04, 10.1], [2.96, 3.35, 11.5], [2.96, 1.58, 12.03], [4.44, 4.57, 12.03], [5.92, 5.78, 12.56], [4.44, 4.09, 13.96], [4.44, 2.31, 14.49], [2.96, 5.3, 14.49], [4.44, 0.54, 15.02], [2.96, 4.82, 16.42], [2.96, 3.04, 16.95], [4.44, 0.06, 16.95], [5.92, 1.27, 17.48], [4.44, 5.55, 18.87], [4.44, 3.78, 19.4], [2.96, 0.79, 19.4], [4.44, 2.0, 19.93], [2.96, 0.31, 21.33], [2.96, 4.51, 21.86], [4.44, 1.52, 21.86], [0.0, 2.73, 22.41], [4.44, 1.04, 23.81], [4.44, 5.24, 24.29], [2.96, 2.23, 24.31], [4.44, 3.46, 24.82], [2.97, 1.81, 26.34], [2.92, 5.93, 26.66], [4.44, 3.21, 26.71], [0.03, 4.18, 27.39], [4.44, 4.44, 39.45], [4.44, 1.45, 37.31], [4.43, 4.44, 35.26], [4.43, 1.36, 33.18], [4.43, 4.24, 31.17], [4.44, 1.09, 29.1], [1.48, 1.45, 39.45], [1.48, 4.44, 37.31], [1.47, 1.45, 35.26], [1.47, 4.52, 33.19], [1.48, 1.64, 31.19], [1.47, 4.74, 29.15]], "relaxed_positions_A": [[5.92, 1.85, 6.63], [0.0, 0.08, 7.2], [1.48, 2.86, 7.21], [2.96, 4.23, 7.58], [1.48, 2.61, 9.13], [1.48, 0.84, 9.63], [5.92, 3.85, 9.57], [1.48, 5.04, 10.1], [0.0, 3.35, 11.5], [0.0, 1.58, 12.03], [1.48, 4.57, 12.03], [2.96, 5.78, 12.56], [1.48, 4.09, 13.96], [1.48, 2.31, 14.49], [0.0, 5.3, 14.49], [1.48, 0.54, 15.02], [0.0, 4.82, 16.42], [0.0, 3.04, 16.95], [1.48, 0.06, 16.95], [2.96, 1.27, 17.48], [1.48, 5.55, 18.87], [1.48, 3.78, 19.4], [0.0, 0.79, 19.4], [1.48, 2.0, 19.93], [0.0, 0.31, 21.33], [0.0, 4.51, 21.86], [1.48, 1.52, 21.86], [2.96, 2.74, 22.39], [1.48, 1.05, 23.79], [1.48, 5.25, 24.28], [5.91, 2.25, 24.31], [1.48, 3.47, 24.79], [5.91, 1.81, 26.27], [0.03, 5.95, 26.64], [1.48, 3.07, 26.7], [2.92, 4.21, 27.31], [2.96, 1.85, 6.63], [2.96, 0.08, 7.2], [4.44, 2.86, 7.21], [0.0, 4.23, 7.58], [4.44, 2.61, 9.13], [4.44, 0.84, 9.63], [2.96, 3.85, 9.57], [4.44, 5.04, 10.1], [2.96, 3.35, 11.5], [2.96, 1.58, 12.03], [4.44, 4.57, 12.03], [5.92, 5.78, 12.56], [4.44, 4.09, 13.96], [4.44, 2.31, 14.49], [2.96, 5.3, 14.49], [4.44, 0.54, 15.02], [2.96, 4.82, 16.42], [2.96, 3.04, 16.95], [4.44, 0.06, 16.95], [5.92, 1.27, 17.48], [4.44, 5.55, 18.87], [4.44, 3.78, 19.4], [2.96, 0.79, 19.4], [4.44, 2.0, 19.93], [2.96, 0.31, 21.33], [2.96, 4.51, 21.86], [4.44, 1.52, 21.86], [-0.0, 2.74, 22.39], [4.44, 1.05, 23.78], [4.44, 5.25, 24.28], [2.96, 2.25, 24.31], [4.44, 3.49, 24.82], [2.97, 1.81, 26.27], [2.93, 5.95, 26.64], [4.44, 3.18, 26.74], [0.04, 4.21, 27.31], [4.44, 4.41, 39.81], [4.44, 1.42, 37.67], [4.44, 4.41, 35.62], [4.44, 1.3, 33.28], [4.44, 4.17, 31.18], [4.44, 1.06, 29.13], [1.48, 1.42, 39.81], [1.48, 4.41, 37.67], [1.48, 1.42, 35.62], [1.48, 4.51, 33.29], [1.48, 1.6, 31.16], [1.48, 4.7, 29.12]], "largest_force_eV_per_A": 0.016}, "notes_on_the_results": {"warnings": ["The Fermi level has reached r²SCAN's own conduction band, whose carriers hold it back, so the barriers are less sure. The edges are read just behind the relaxed atoms."]}, "run_times": ["structure search with the learned potential PET-MAD and D3 (84 atoms): 172 s on 16 vCPUs (AMD EPYC).", "r²SCAN+rVV10 potentials and edges of a bulk crystal in our DFT code (4 atoms): 4 s on 16 vCPUs (AMD EPYC).", "HSE06 band edges of a bulk crystal in our DFT code (4 atoms): 13 s on 16 vCPUs (Intel Xeon).", "r²SCAN+rVV10 relaxation of a slab in our DFT code, 3 runs (12 to 84 atoms): 16 to 293 s each on 16 vCPUs (AMD EPYC).", "r²SCAN+rVV10 single point of a slab in our DFT code, 3 runs (12 to 84 atoms): 10 to 240 s each on 16 vCPUs (AMD EPYC)."]}